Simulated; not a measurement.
{"material": "F-43m BeS(110) on F-43m InAs(110)", "family": "junctions of semiconductors and insulators", "design": {"substrate": "InAs", "film": "BeS", "fit": 1}, "method": "One abrupt interface between two stoichiometric slabs in vacuum, at 0 K, with the film strained to the substrate. Indices are on the axes of each space group's standard setting. Each crystal was relaxed beforehand in r²SCAN+rVV10 in VASP. The learned potential PET-MAD ranked its faces and endings, and with D3 chose the arrangement, and but for magnetic metals and some other magnets set the film's thinning and inner displacements and each slab's far face, which DFT holds as they are. r²SCAN+rVV10 in our DFT code (PAW, 480 eV, dipole correction) relaxed up to 6 Å on each side of the interface, and the same atoms of each slab alone, for up to three pairs of endings. The values are those of the pair with the highest work of separation less the cost of its two cuts, which is the potential's less what the bare slabs gain in DFT. Band edges are those of the unstrained bulk crystals in HSE06, plus any spin–orbit shift from r²SCAN in VASP, lined up by the atoms' potentials in each slab's middle, and followed to the interface along any field there.", "check_against_measurements": {"summary": "The valence offsets were compared with published measurements on 103 pairs, whatever face was measured, and the conduction offsets on 40, many of them derived from measured gaps. They were 0.91 and 0.93 eV off (root mean square). Half of the valence offsets were within 0.38 eV, but 19 missed by over 1 eV, and the worst by 3.9 eV. Sorted afterwards, those with a face that is said to be made neutral by a partly filled plane, or with a warning of a field, did no better than predicting no change, and those with a gap of over 6 eV were about 1.2 eV off. The work and the dipole are unchecked. About a fifth of the library was added after this comparison: most of its magnets, ordered alloys and semimetals, every crystal of over 24 atoms, and those with Pr, Nd or a noble gas.", "properties": {"valence offset": {"bar": "missed, with a mean error in a change of 0.92 eV, against a bar of 0.35 and 1.76 for predicting no change", "least_change_taken_as_resolved": "0.95 eV"}, "conduction offset": {"bar": "missed, with a mean error in a change of 0.70 eV, against a bar of 0.35 and 1.42 for predicting no change", "least_change_taken_as_resolved": "0.95 eV"}}}, "known_limit": "Our DFT code often warns that a k-mesh, which is shifted off Γ, lacks the crystal's symmetry. For 107 bulk crystals with that warning, the HSE06 gaps were within 0.1 eV of VASP's. Its effect on the slabs is untested.", "warnings": ["Nothing tests how far the two crystals would react in time, or whether this interface could be grown. Other faces, endings or oxygen contents can give very different values."], "caution": "Some of these results are doubtful; see the notes after them.", "substrate": {"formula": "InAs", "space_group": "F-43m", "lattice_lengths_A": [6.088, 6.088, 6.088], "face": "(110)", "cells_in_the_ending": 1, "outer_planes_before_relaxing": "InAs, InAs at 2.2 Å", "on_the_relaxed_bare_face": "each element's outermost atom lies at a depth of 0.0 Å for As and 0.7 Å for In", "hse06_gap_eV": 0.29, "r2scan_rvv10_gap_without_spin_orbit_coupling_eV": 0.12, "spin_orbit_coupling_included": true, "bare_ionisation_energy_eV": 5.13, "bare_electron_affinity_eV": 4.84}, "film": {"formula": "BeS", "space_group": "F-43m", "lattice_lengths_A": [4.865, 4.865, 4.865], "face": "(110)", "cells_in_the_ending": 1, "outer_planes_before_relaxing": "BeS, BeS at 1.7 Å", "on_the_relaxed_bare_face": "each element's outermost atom lies at a depth of 0.0 Å for S and 0.5 Å for Be", "note": "The lattice lengths are the unstrained crystal's, and the bare levels the strained film's.", "hse06_gap_eV": 4.08, "r2scan_rvv10_gap_without_spin_orbit_coupling_eV": 3.53, "spin_orbit_coupling_included": false, "bare_ionisation_energy_eV": 7.28, "bare_electron_affinity_eV": 3.2}, "fit": "3 cells of BeS(110) on 2 of InAs(110), with [1-1-2] along [001], in 52.4 Å² and 110 atoms; the film is strained by +2.2% and +2.2% in the plane and −0.8% along its normal", "values": {"valence_offset_eV": -1.69, "conduction_offset_eV": 2.1, "work_of_separation_J_per_m2": 0.27, "shortest_distance_across_A": 2.38, "interface_dipole_eV": 0.46, "alignment": "straddling (type I), with the lower conduction edge in InAs and the higher valence edge in InAs"}, "standard_errors": {}, "definitions": {"valence_offset_eV": "The film's valence edge less the substrate's.", "conduction_offset_eV": "The film's conduction edge less the substrate's.", "work_of_separation_J_per_m2": "The energy to part the interface into two relaxed slabs, with the film still strained.", "shortest_distance_across_A": "The shortest distance between an atom of the substrate and one of the film.", "interface_dipole_eV": "How far joining raises the film's levels against the substrate's, from where a common vacuum level puts them."}, "search": ["the learned potential PET-MAD, with D3's dispersion, relaxed 32 placings, and has a work of separation of 0.28 J/m² for this one", "InAs ends, before relaxing and in one cell of its face, in InAs, InAs at 2.2 Å", "BeS ends, before relaxing and in one cell of its face, in BeS, BeS at 1.7 Å"], "other_endings": [], "bonding": "shortest distance across 2.38 Å (Be–As, the film's atom first); contacts within 1.17 times their covalent radii and 0.7 Å of both atoms' shortest: Be–As 1.9 per nm² at 2.38 Å", "structure": {"cell_A": [[0.0, 6.088, 0.0], [-8.609, 0.0, 0.0], [0.0, 0.0, 56.0]], "symbols": "In As In As In As In As In As In As In As In As In As In As In As In As In As In As In As In As In As In As In As In As In As In As Be S Be S Be S Be S Be S Be S Be S Be S Be S Be S Be S Be S Be S Be S Be S Be S Be S Be S Be S Be S Be S Be S Be S Be S Be S Be S Be S Be S Be S Be S Be S Be S Be S", "substrate_atoms": 44, "positions_from_the_learned_potential_A": [[-4.3, 0.43, 8.06], [-2.15, 1.72, 7.33], [-2.14, 3.03, 9.64], [-4.3, 4.55, 9.76], [-4.3, 0.02, 11.92], [-2.15, 1.55, 11.86], [-2.15, 3.04, 14.03], [-4.3, 4.57, 14.03], [-0.0, 6.09, 16.18], [-2.15, 1.52, 16.18], [-2.15, 3.04, 18.34], [-0.0, 4.57, 18.34], [-4.3, 0.0, 20.49], [-2.15, 1.52, 20.49], [-2.15, 3.04, 22.64], [-4.3, 4.57, 22.64], [-4.23, 0.03, 24.75], [-2.13, 1.61, 24.89], [-2.11, 3.02, 27.21], [-4.29, 4.5, 26.85], [-4.39, 0.37, 28.53], [-2.14, 1.39, 29.35], [-8.61, 0.43, 8.06], [-6.45, 1.72, 7.33], [-6.45, 3.03, 9.64], [-8.6, 4.55, 9.76], [-8.61, 0.02, 11.92], [-6.45, 1.55, 11.86], [-6.46, 3.04, 14.03], [0.0, 4.57, 14.03], [-4.3, 6.09, 16.18], [-6.46, 1.52, 16.18], [-6.46, 3.04, 18.34], [-4.3, 4.57, 18.34], [0.0, 0.0, 20.49], [-6.46, 1.52, 20.49], [-6.46, 3.04, 22.64], [0.0, 4.57, 22.64], [-0.06, 6.08, 24.8], [-6.46, 1.45, 24.71], [-6.48, 3.03, 26.78], [-8.6, 4.56, 26.98], [-8.42, 0.3, 28.86], [-6.41, 1.9, 29.1], [-8.38, 4.18, 48.2], [-7.48, 5.95, 48.67], [-8.18, 0.86, 46.96], [-7.45, 2.87, 46.92], [-8.18, 3.9, 45.19], [-7.46, 5.92, 45.22], [-8.18, 0.85, 43.51], [-7.45, 2.87, 43.51], [-8.18, 3.9, 41.81], [-7.45, 5.92, 41.81], [-8.18, 0.85, 40.1], [-7.45, 2.87, 40.1], [-8.18, 3.9, 38.39], [-7.45, 5.92, 38.39], [-8.18, 0.85, 36.69], [-7.45, 2.87, 36.69], [-8.2, 3.89, 35.01], [-7.46, 5.91, 34.97], [-8.23, 0.84, 33.26], [-7.46, 2.83, 33.3], [-8.41, 4.09, 32.02], [-7.47, 5.84, 31.57], [-2.64, 2.15, 48.2], [-1.74, 3.92, 48.67], [-2.44, 4.92, 46.96], [-1.71, 0.84, 46.92], [-2.44, 1.87, 45.19], [-1.72, 3.89, 45.22], [-2.44, 4.91, 43.51], [-1.71, 0.84, 43.51], [-2.44, 1.87, 41.81], [-1.71, 3.89, 41.81], [-2.44, 4.91, 40.1], [-1.71, 0.84, 40.1], [-2.44, 1.87, 38.39], [-1.71, 3.89, 38.39], [-2.44, 4.91, 36.69], [-1.71, 0.84, 36.69], [-2.43, 1.87, 34.97], [-1.72, 3.9, 34.98], [-2.41, 4.94, 33.24], [-1.72, 0.87, 33.22], [-2.51, 2.06, 31.59], [-1.74, 4.0, 31.52], [-5.51, 0.12, 48.2], [-4.61, 1.89, 48.67], [-5.31, 2.89, 46.96], [-4.58, 4.9, 46.92], [-5.31, 5.93, 45.19], [-4.59, 1.86, 45.22], [-5.31, 2.88, 43.51], [-4.58, 4.9, 43.51], [-5.31, 5.93, 41.81], [-4.58, 1.86, 41.81], [-5.31, 2.88, 40.1], [-4.58, 4.9, 40.1], [-5.31, 5.93, 38.39], [-4.58, 1.86, 38.39], [-5.31, 2.88, 36.69], [-4.58, 4.9, 36.69], [-5.31, 5.93, 35.02], [-4.58, 1.85, 35.02], [-5.31, 2.88, 33.32], [-4.57, 4.88, 33.31], [-5.48, 0.11, 32.06], [-4.6, 1.88, 31.68]], "relaxed_positions_A": [[-4.3, 0.43, 8.06], [-2.15, 1.72, 7.33], [-2.14, 3.03, 9.64], [-4.3, 4.55, 9.76], [-4.3, 0.02, 11.92], [-2.15, 1.55, 11.86], [-2.15, 3.04, 14.03], [-4.3, 4.57, 14.03], [0.0, 6.09, 16.18], [-2.15, 1.52, 16.18], [-2.15, 3.04, 18.34], [0.0, 4.57, 18.34], [-4.3, 0.0, 20.49], [-2.15, 1.52, 20.49], [-2.15, 3.04, 22.64], [-4.3, 4.57, 22.64], [-4.22, 0.03, 24.75], [-2.14, 1.62, 24.89], [-2.13, 3.03, 27.21], [-4.3, 4.51, 26.86], [-4.43, 0.37, 28.55], [-2.15, 1.38, 29.34], [-8.61, 0.43, 8.06], [-6.45, 1.72, 7.33], [-6.45, 3.03, 9.64], [-8.6, 4.55, 9.76], [-8.61, 0.02, 11.92], [-6.45, 1.55, 11.86], [-6.46, 3.04, 14.03], [0.0, 4.57, 14.03], [-4.3, 6.09, 16.18], [-6.46, 1.52, 16.18], [-6.46, 3.04, 18.34], [-4.3, 4.57, 18.34], [0.0, 0.0, 20.49], [-6.46, 1.52, 20.49], [-6.46, 3.04, 22.64], [0.0, 4.57, 22.64], [-0.07, 6.09, 24.79], [-6.46, 1.44, 24.7], [-6.49, 3.02, 26.77], [-8.61, 4.56, 26.95], [-8.44, 0.31, 28.81], [-6.44, 1.91, 29.1], [-8.38, 4.18, 48.23], [-7.48, 5.95, 48.71], [-8.18, 0.86, 47.0], [-7.45, 2.87, 46.95], [-8.18, 3.9, 45.23], [-7.46, 5.92, 45.26], [-8.18, 0.85, 43.55], [-7.45, 2.87, 43.55], [-8.18, 3.9, 41.84], [-7.45, 5.92, 41.84], [-8.18, 0.85, 40.14], [-7.45, 2.87, 40.14], [-8.18, 3.9, 38.43], [-7.45, 5.92, 38.43], [-8.18, 0.85, 36.72], [-7.45, 2.87, 36.72], [-8.19, 3.89, 35.04], [-7.46, 5.91, 35.01], [-8.23, 0.84, 33.29], [-7.45, 2.83, 33.33], [-8.38, 4.08, 32.02], [-7.46, 5.85, 31.58], [-2.64, 2.15, 48.23], [-1.74, 3.92, 48.71], [-2.44, 4.92, 47.0], [-1.71, 0.84, 46.95], [-2.44, 1.87, 45.23], [-1.72, 3.89, 45.26], [-2.44, 4.91, 43.55], [-1.71, 0.84, 43.55], [-2.44, 1.87, 41.84], [-1.71, 3.89, 41.84], [-2.44, 4.91, 40.14], [-1.71, 0.84, 40.14], [-2.44, 1.87, 38.43], [-1.71, 3.89, 38.43], [-2.44, 4.91, 36.72], [-1.71, 0.84, 36.72], [-2.43, 1.87, 34.99], [-1.72, 3.9, 35.01], [-2.4, 4.95, 33.26], [-1.71, 0.88, 33.25], [-2.5, 2.05, 31.6], [-1.72, 3.99, 31.55], [-5.51, 0.12, 48.23], [-4.61, 1.89, 48.71], [-5.31, 2.89, 47.0], [-4.58, 4.9, 46.95], [-5.31, 5.93, 45.23], [-4.59, 1.86, 45.26], [-5.31, 2.88, 43.55], [-4.58, 4.9, 43.55], [-5.31, 5.93, 41.84], [-4.58, 1.86, 41.84], [-5.31, 2.88, 40.14], [-4.58, 4.9, 40.14], [-5.31, 5.93, 38.43], [-4.58, 1.86, 38.43], [-5.31, 2.88, 36.72], [-4.58, 4.9, 36.72], [-5.3, 5.94, 35.04], [-4.58, 1.86, 35.05], [-5.3, 2.88, 33.34], [-4.57, 4.89, 33.33], [-5.47, 0.11, 32.07], [-4.58, 1.88, 31.71]], "largest_force_eV_per_A": 0.04}, "notes_on_the_results": {"warnings": ["r²SCAN all but closes InAs's gap, so its edges are less sure."]}, "run_times": ["structure search with the learned potential PET-MAD and D3 (110 atoms): 221 s on 16 vCPUs (AMD EPYC).", "r²SCAN+rVV10 potentials and edges of a bulk crystal in our DFT code, 2 runs (2 atoms): 4 s each on 16 vCPUs (AMD EPYC).", "HSE06 band edges of a bulk crystal in our DFT code, 2 runs (2 atoms): 6 s each on 16 vCPUs (AMD EPYC).", "r²SCAN+rVV10 relaxation of a slab in our DFT code, 3 runs (44 to 110 atoms): 39 to 205 s each on 16 vCPUs (AMD EPYC, Intel Xeon).", "r²SCAN+rVV10 single point of a slab in our DFT code, 3 runs (44 to 110 atoms): 24 to 252 s each on 16 vCPUs (AMD EPYC, Intel Xeon)."]}